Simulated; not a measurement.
{"material": "a (001) superlattice of perovskite SrTiO₃ and SrZrO₃, with 2 and 2 planes of cations in turn, stress-free", "wanted": "its energy against competing phases", "series": ["a (001) superlattice of perovskite SrTiO₃ and another oxide, with 2 and 2 planes of cations in turn, stress-free: that oxide changes", "a (001) superlattice of perovskite SrTiO₃ and SrZrO₃, stress-free: the number of planes of each changes", "a (hkl) superlattice of perovskite SrTiO₃ and SrZrO₃, with 2 and 2 planes of cations in turn, stress-free: the layers' plane changes"], "method": "Plane-wave PAW DFT in VASP 6.6.1 (a patched build, r10), at 0 K and without spin, in a neutral periodic cell, Sr₁₆Ti₈Zr₈O₄₈. It has a cutoff of 600 eV, mostly the GW potentials, a correction for Pulay stress, and 4 k-points, moved a quarter of a step off Γ. The learned potential PET-MAD searched for distortions from 34 shaken starts, and PBEsol relaxed its lowest 3 minima and went on from the lowest. Each functional relaxed the atoms and the lattice itself, and went on downhill wherever a vibration at Γ was unstable, alone or with a strain, whose stiffness was taken from the learned potential. So only distortions with this cell's period were tried. Each other phase has its own search and relaxations, in a cell and on a k-mesh of its own. HSE06's energies are for the r²SCAN+rVV10 structures, as PBEsol's on a fine k-mesh plus the hybrid's change from it on a coarse one.", "definitions": "A formula unit is that of the undoped host, SrTiO₃, with its share of any added or missing atoms. Energies have no zero-point or thermal part, and no surfaces. A cell's framework is the bonds of the cations on Ti's sites, up to 1.3 times each one's mean length. The cell counts as its phase while it keeps most of the ideal framework's bonds, gains few others, and keeps roughly its shape, so it may be tilted, distorted, or rebuilt around a dopant. Coordinations are Hoppe's effective ones. Other compounds of these elements, which weren't tried, may lie lower.", "known_errors": ["These energies have no check against measurements for such oxides.", "No superlattice has a check against measurements.", "In four cases, finer k-meshes moved these energies by up to 1.5 meV per formula unit (6% of that difference), and HSE06's by up to 4 meV (1% of that one).", "The learned potential slightly favours polar forms. Of the first 135 cells that were searched again from another seed, two ended lower, by 1 and 4 meV per formula unit. "], "a_formula_unit_could_split_into": {"perovskite SrTiO₃": 0.5, "perovskite SrZrO₃": 0.5}, "its energy over the compounds into which it could split, in meV per formula unit": {"r²SCAN+rVV10": 65.9, "PBEsol": 57.9, "LDA": 71.2, "HSE06": 62.3, "methods_agree_on_the_sign": "yes"}, "each_phase_in_r²SCAN+rVV10": {"perovskite": {"space_group": "Pmc2_1", "a_b_c_A": [4.02, 4.02, 3.989], "volume_per_formula_unit_A3": 64.46, "mean_bond_A_and_coordination": {"Sr": [2.702, 9.3], "Ti": [1.933, 5.1], "Zr": [2.081, 6.0]}, "framework's_bonds": {"ideal": 96, "lost": 0, "new": 0}, "largest_shift_from_an_ideal_site_A": 0.57, "HSE06_gap_eV": 4.26}, "perovskite SrTiO₃": {"space_group": "Cc", "a_b_c_A": [3.899, 3.899, 3.894], "volume_per_formula_unit_A3": 59.2, "mean_bond_A_and_coordination": {"Sr": [2.743, 11.7], "Ti": [1.949, 5.9]}, "framework's_bonds": {"ideal": 24, "lost": 0, "new": 0}, "largest_shift_from_an_ideal_site_A": 0.13, "HSE06_gap_eV": 3.49}, "perovskite SrZrO₃": {"space_group": "Pnma", "a_b_c_A": [4.103, 4.103, 4.095], "volume_per_formula_unit_A3": 68.93, "mean_bond_A_and_coordination": {"Sr": [2.671, 7.8], "Zr": [2.097, 6.0]}, "framework's_bonds": {"ideal": 24, "lost": 0, "new": 0}, "largest_shift_from_an_ideal_site_A": 0.45, "HSE06_gap_eV": 5.35}}, "run_times": ["a search with the learned potential PET-MAD, 3 runs (20 to 80 atoms): 70 to 419 s each on 16 vCPUs (AMD EPYC, Intel Xeon).", "PBEsol relaxation in VASP, 8 runs (80 atoms): 780 to 1,770 s each on 32 vCPUs (AMD EPYC, Intel Xeon).", "PBEsol forces on displaced atoms in VASP, 9 runs (80 atoms): 2,216 to 5,015 s each on 32 vCPUs (AMD EPYC, Intel Xeon).", "r²SCAN+rVV10 relaxation in VASP, 2 runs (80 atoms): 2,588 to 3,444 s each on 32 vCPUs (AMD EPYC).", "PBEsol permittivity and Born charges by perturbation theory in VASP, 2 runs (80 atoms): 10,463 to 12,837 s each on 32 vCPUs (AMD EPYC, Intel Xeon).", "r²SCAN+rVV10 forces on displaced atoms in VASP, 10 runs (80 atoms): 1,305 to 2,320 s each on 32 vCPUs (AMD EPYC, Intel Xeon).", "r²SCAN+rVV10 relaxation under constant forces in VASP (80 atoms): 3,718 s on 32 vCPUs (AMD EPYC).", "r²SCAN+rVV10 levels on a fine mesh in VASP (80 atoms): 2,726 s on 32 vCPUs (AMD EPYC).", "PBEsol relaxation under constant forces in VASP (80 atoms): 1,002 s on 32 vCPUs (AMD EPYC).", "PBEsol levels on a fine mesh in VASP, 2 runs (80 atoms): 1,746 to 4,867 s each on 32 vCPUs (AMD EPYC, Intel Xeon).", "LDA relaxation in VASP, 2 runs (80 atoms): 840 to 1,493 s each on 32 vCPUs (AMD EPYC).", "LDA forces on displaced atoms in VASP, 3 runs (80 atoms): 1,769 to 3,753 s each on 32 vCPUs (AMD EPYC, Intel Xeon).", "LDA permittivity and Born charges by perturbation theory in VASP (80 atoms): 17,194 s on 32 vCPUs (AMD EPYC).", "LDA relaxation under constant forces in VASP (80 atoms): 1,727 s on 32 vCPUs (AMD EPYC).", "LDA levels on a fine mesh in VASP (80 atoms): 2,271 s on 32 vCPUs (Intel Xeon).", "HSE06 single point in VASP, 3 runs (20 to 80 atoms): 371 to 6,063 s each on 32 vCPUs (AMD EPYC).", "dielectric-dependent hybrid single point in VASP (80 atoms): 5,091 s on 32 vCPUs (Intel Xeon).", "PBEsol relaxation in VASP, 4 runs (20 atoms): 110 to 316 s each on 16 vCPUs (AMD EPYC).", "PBEsol forces on displaced atoms in VASP, 4 runs (20 atoms): 511 to 1,289 s each on 16 vCPUs (AMD EPYC, Intel Xeon).", "r²SCAN+rVV10 relaxation in VASP, 3 runs (20 atoms): 293 to 1,237 s each on 16 vCPUs (AMD EPYC).", "PBEsol permittivity and Born charges by perturbation theory in VASP, 2 runs (20 atoms): 721 to 1,308 s each on 16 vCPUs (AMD EPYC).", "r²SCAN+rVV10 forces on displaced atoms in VASP, 5 runs (20 atoms): 593 to 840 s each on 16 vCPUs (AMD EPYC, Intel Xeon).", "LDA relaxation in VASP, 2 runs (20 atoms): 265 to 856 s each on 16 vCPUs (AMD EPYC).", "LDA forces on displaced atoms in VASP, 4 runs (20 atoms): 135 to 689 s each on 16 vCPUs (AMD EPYC).", "PBEsol levels on a fine mesh in VASP, 2 runs (20 atoms): 176 to 223 s each on 16 vCPUs (AMD EPYC)."]}